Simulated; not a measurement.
{"property": "how strain changes a point defect's energies", "host": "4H-SiC", "formula": "SiC", "defect": "C on a site of Si paired with vanadium on a site of Si", "symbol": "C_Si–V_Si", "method": "Plane-wave PAW DFT, in a supercell of 400 sites with one k-point at Γ, Gaussian smearing of 0.01 eV and no symmetry, at 0 K and without vibrations, dispersion or spin–orbit coupling. Each charge starts from its own lowest site, structure and spin, which a search of many sites, rebonded shapes and random moves had found in r²SCAN and HSE06, without strain and with an older build. HSE06 relaxed the atoms to 0.005 eV/Å without strain, and to 0.01 at each strain of the series. DD-r²SCAN and r²SCAN each moved the atoms again, without strain. Each method has its own lattice and elastic constants, and its cutoff's middle is 390 eV in HSE06, 450 eV in DD-r²SCAN and 450 eV in r²SCAN. DD-r²SCAN is a dielectric-dependent global hybrid on r²SCAN, whose 15.1% of exact exchange is the inverse of r²SCAN's optical permittivity. G₀W₀ gives only the slope of the host's gap, on r²SCAN's orbitals and lattice and among 6×6×2 k-points. Each relaxed cell was searched for lower electronic states, with an open shell's net spin held. A strained one starts from the unstrained structure and magnetic order, so another form may come lower under strain. Dipoles come from the stress less the perfect supercell's, averaged over the defect's own symmetry. Charged formation energies have Kumagai and Oba's correction, with r²SCAN's static permittivity and its slope in the strain. Their dipoles take the band edge's own slope, in place of the program's estimated offset.", "known_error": "Against measurements, and as a share of their mean size, HSE06 missed the volumes of 12 dopants in Si, Ge, GaAs and diamond by 20% on average, the pressure shifts of 16 levels in Si, Ge, GaAs and InP by 19%, and the traceless dipoles of 6 defects in Si and diamond by 26%, with every clear sign right. Most of those levels' shifts are largely the band's own. No other host was checked, and so no oxide or nitride.", "definitions": "Strain and stress are positive in tension. The conventional cell's a lies along x and its b in the plane of x and y, and tensors are listed as xx, yy, zz, yz, xz and xy. The elastic dipole is minus the formation energy's slope in the strain, with the atoms' chemical potentials fixed. The relaxation volume is that energy's slope in the pressure, where 1 Å³ is 6.24 meV/GPa. It's the crystal's change of volume at a fixed number of sites. An atom's listed neighbours are only its nearest, and may leave out bonds that are over about a tenth longer. A charged defect's values depend on where its electrons go, and have the Fermi level tied to the valence band's top unless they name the conduction band. Where a strain splits either edge, dipoles and slopes take its mean, while the series takes the highest valence state and the lowest conduction one. Under biaxial strain the crystal is a film on the named plane with a free face, and under uniaxial stress a bar along the named direction with free sides, both by linear elasticity. Slopes are for the printed orientation under each equivalent plane or direction. The series takes at each sign the one that lowers the energy most, as if the defect could turn. Each charge is oriented and turned by itself, so the difference of two charges' printed slopes needn't be a level's. The values hold only for the printed form and its copies under the host's symmetry. Any form on an unlike site or along an unlike bond (basal instead of along c, or the reverse) wasn't strained, though it can lie close in energy and have slopes of the other sign.", "notes": [], "host_crystal": {"space_group": "P6_3mc", "a_b_c_Å": {"HSE06": [3.073, 3.073, 10.056], "DD-r²SCAN": [3.069, 3.069, 10.048], "r²SCAN": [3.078, 3.078, 10.077]}, "volume_per_atom_Å3": {"HSE06": 10.28, "DD-r²SCAN": 10.25, "r²SCAN": 10.33}, "bulk_modulus_GPa": {"HSE06": 233, "DD-r²SCAN": 235, "r²SCAN": 227}, "elastic_constants_in_HSE06_GPa": {"C11": 528, "C12": 115, "C13": 58, "C33": 577, "C44": 171, "C66": 207}, "band_gap_eV": {"HSE06": 3.15, "DD-r²SCAN": 3.51, "r²SCAN": 2.61}, "gap_under_pressure_meV_per_GPa": {"HSE06": 2.4, "DD-r²SCAN": 3.0, "r²SCAN": 2.2, "G₀W₀": 4.4}, "dipole_to_add_per_unit_charge_for_the_conduction_band_in_HSE06_eV": [-2.6, -2.6, 6.7, 0.0, 0.0, 0.0]}, "states": [{"charge": 1, "net_spin_μB": 0, "structure_in_HSE06": {"point_group_within_0.1_Å": "m", "in_words": "One V has 4 C at 1.90 to 1.96 Å, and lies on a site of Si, which in the perfect crystal has 4 neighbours at a mean 1.89 Å. One C has 4 C at 1.65 Å, and lies on a site of Si, which in the perfect crystal has 4 neighbours at a mean 1.88 Å.", "nearest_atoms_Å": ["V -0.76 -0.44 1.25", "C 0.76 0.44 -1.25", "C 2.11 1.22 -1.79", "C -0.60 1.22 -1.78", "C 0.76 -1.13 -1.78", "C 0.77 0.44 0.40", "C -2.34 0.44 0.66", "C -0.79 -2.24 0.66", "C -0.78 -0.45 3.17"]}, "Bader_charges_and_volumes_in_HSE06": "V +1.71 e and 8.4 Å³; C +0.10 e and 6.9 Å³; the perfect host's C -2.87 e and 16.3 Å³; the perfect host's Si +2.87 e and 4.3 Å³", "elastic_dipole_eV": {"HSE06": [-11.2, -11.1, -13.7, -0.7, -1.3, 0.0], "DD-r²SCAN": [-10.7, -10.6, -13.3, -0.7, -1.3, 0.0], "r²SCAN": [-9.9, -9.9, -12.5, -0.8, -1.3, -0.1]}, "relaxation_volume_Å3": {"HSE06": -8.3, "DD-r²SCAN": -7.9, "r²SCAN": -7.6}, "relaxation_volume_with_the_Fermi_level_at_the_conduction_band_Å3": {"HSE06": -7.9, "DD-r²SCAN": -7.4, "r²SCAN": -7.3}, "slopes_of_the_formation_energy": {"meV_per_%_of_biaxial_strain": {"(0 0 1)": {"HSE06": 196, "DD-r²SCAN": 189, "r²SCAN": 175}}, "meV_per_%_of_strain_under_uniaxial_stress": {"[1 0 0], [1 1 0], [0 1 0]": {"HSE06": 77, "DD-r²SCAN": 75, "r²SCAN": 70}}}}, {"charge": 0, "net_spin_μB": 1, "structure_in_HSE06": {"point_group_within_0.04_Å": "1", "in_words": "One V has 4 C at 1.96 to 1.99 Å, and lies on a site of Si, which in the perfect crystal has 4 neighbours at a mean 1.88 Å. One C has 4 C at 1.62 to 1.67 Å, and lies on a site of Si, which in the perfect crystal has 4 neighbours at a mean 1.88 Å. The host's other largest moves are C by 0.31 Å. The largest moments, in μB, are 0.95 on V.", "nearest_atoms_Å": ["V 1.53 0.01 -0.04", "C -1.53 -0.01 0.04", "C -0.23 0.78 -0.52", "C -2.88 0.77 -0.52", "C -1.50 -1.57 -0.52", "C -1.50 -0.01 1.70", "C 1.59 -1.86 -0.63", "C 3.19 0.91 -0.61", "C 1.59 0.01 1.94"]}, "Bader_charges_and_volumes_in_HSE06": "V +1.66 e and 8.7 Å³; C +0.10 e and 6.9 Å³", "elastic_dipole_eV": {"HSE06": [-5.5, -11.0, -12.6, 1.3, 0.1, -0.1], "DD-r²SCAN": [-5.1, -10.5, -12.1, 1.3, 0.1, -0.1], "r²SCAN": [-4.8, -10.1, -11.9, 1.4, 0.1, -0.1]}, "relaxation_volume_Å3": {"HSE06": -6.7, "DD-r²SCAN": -6.3, "r²SCAN": -6.3}, "slopes_of_the_formation_energy": {"meV_per_%_of_biaxial_strain": {"(0 0 1)": {"HSE06": 140, "DD-r²SCAN": 133, "r²SCAN": 128}}, "meV_per_%_of_strain_under_uniaxial_stress": {"[1 0 0]": {"HSE06": 23, "DD-r²SCAN": 21, "r²SCAN": 20}, "[1 1 0]": {"HSE06": 73, "DD-r²SCAN": 71, "r²SCAN": 68}, "[0 1 0]": {"HSE06": 71, "DD-r²SCAN": 68, "r²SCAN": 66}}}}, {"charge": -1, "net_spin_μB": 2, "structure_in_HSE06": {"point_group_within_0.04_Å": "1", "in_words": "One V has 4 C at 2.01 to 2.05 Å, and lies on a site of Si, which in the perfect crystal has 4 neighbours at a mean 1.88 Å. One C has 4 C at 1.60 to 1.68 Å, and lies on a site of Si, which in the perfect crystal has 4 neighbours at a mean 1.88 Å. The host's other largest moves are C by 0.33 Å. The largest moments, in μB, are 1.75 on V.", "nearest_atoms_Å": ["V 1.53 -0.01 -0.04", "C -1.53 0.01 0.04", "C -0.28 0.82 -0.54", "C -2.89 0.77 -0.50", "C -1.50 -1.58 -0.51", "C -1.50 -0.01 1.71", "C 1.60 -1.93 -0.62", "C 3.24 0.94 -0.62", "C 1.59 -0.01 2.01"]}, "Bader_charges_and_volumes_in_HSE06": "V +1.52 e and 9.3 Å³; C +0.10 e and 6.9 Å³", "elastic_dipole_eV": {"HSE06": [-3.5, -7.9, -6.7, 0.6, 0.2, -0.3], "DD-r²SCAN": [-3.1, -7.4, -6.1, 0.6, 0.2, -0.3], "r²SCAN": [-3.4, -7.5, -6.4, 0.6, 0.2, -0.3]}, "relaxation_volume_Å3": {"HSE06": -4.2, "DD-r²SCAN": -3.8, "r²SCAN": -4.1}, "relaxation_volume_with_the_Fermi_level_at_the_conduction_band_Å3": {"HSE06": -4.5, "DD-r²SCAN": -4.2, "r²SCAN": -4.4}, "slopes_of_the_formation_energy": {"meV_per_%_of_biaxial_strain": {"(0 0 1)": {"HSE06": 101, "DD-r²SCAN": 94, "r²SCAN": 98}}, "meV_per_%_of_strain_under_uniaxial_stress": {"[1 0 0]": {"HSE06": 13, "DD-r²SCAN": 11, "r²SCAN": 14}, "[1 1 0]": {"HSE06": 57, "DD-r²SCAN": 54, "r²SCAN": 55}, "[0 1 0]": {"HSE06": 50, "DD-r²SCAN": 47, "r²SCAN": 49}}}}], "levels": [{"transition": "(+1/0)", "notes": ["These charges' lowest forms are different centres, on unlike sites, along unlike axes or with their parts exchanged. So this level and its shifts hold only if the defect can move from one to the other."], "above_the_valence_band_eV": {"HSE06": 0.91, "DD-r²SCAN": 1.05, "r²SCAN": 0.79}, "growth_of_its_distance_from_the_valence_band_meV_per_GPa": {"HSE06": 10, "DD-r²SCAN": 10, "r²SCAN": 8}, "growth_of_its_distance_from_the_conduction_band_meV_per_GPa": {"HSE06": -8, "DD-r²SCAN": -7, "r²SCAN": -6}}, {"transition": "(0/-1)", "above_the_valence_band_eV": {"HSE06": 2.05, "DD-r²SCAN": 2.14, "r²SCAN": 1.81}, "growth_of_its_distance_from_the_valence_band_meV_per_GPa": {"HSE06": 16, "DD-r²SCAN": 16, "r²SCAN": 14}, "growth_of_its_distance_from_the_conduction_band_meV_per_GPa": {"HSE06": -13, "DD-r²SCAN": -13, "r²SCAN": -12}}], "agreement_of_the_methods": "Each of the defect's volumes and slopes has 3 methods. Of the 19 that aren't close to zero, they agree on every sign, and their range is a median 9% of the largest size. They agree on the order of the charges' volumes.", "series_in_HSE06": {"hydrostatic_pressure": {"volume_change_%": [-1.5, 0.0, 1.5], "pressure_GPa": [3.6, 0.0, -3.38], "band_gap_eV": [3.154, 3.146, 3.137], "charge_+1": {"change_in_formation_energy_meV": [-183, 0, 177], "the_same_at_the_conduction_band_meV": [-175, 0, 168], "mean_distance_from_V_to_its_4_nearest_C_Å": [1.91, 1.919, 1.927], "mean_distance_from_C_to_its_4_nearest_C_Å": [1.643, 1.652, 1.662]}, "charge_0": {"change_in_formation_energy_meV": [-149, 0, 143], "mean_distance_from_V_to_its_4_nearest_C_Å": [1.966, 1.975, 1.984], "mean_distance_from_C_to_its_4_nearest_C_Å": [1.64, 1.649, 1.659]}, "charge_-1": {"change_in_formation_energy_meV": [-94, 0, 88], "mean_distance_from_V_to_its_4_nearest_C_Å": [2.025, 2.035, 2.046], "mean_distance_from_C_to_its_4_nearest_C_Å": [1.641, 1.651, 1.66]}, "(+1/0)_between_different_centres_above_the_valence_band_eV": [0.942, 0.907, 0.873], "(0/-1)_above_the_valence_band_eV": [2.106, 2.051, 1.997]}, "biaxial_strain_on_(0 0 1)": {"strain_%": [-2.0, -1.0, 0.0, 1.0, 2.0], "stress_GPa": [-13.71, -6.58, 0.0, 6.06, 11.62], "volume_change_per_unit_strain": 1.8, "band_gap_eV": [2.986, 3.073, 3.146, 3.145, 3.042], "rise_of_the_valence_top_beyond_its_mean_slope_meV": [14, 3, 0, 62, 158], "charge_+1": {"change_in_formation_energy_meV": [-430, -205, 0, 244, 497], "the_same_at_the_conduction_band_meV": [-590, -278, 0, 243, 393], "mean_distance_from_V_to_its_4_nearest_C_Å": [1.898, 1.909, 1.919, 1.929, 1.94], "mean_distance_from_C_to_its_4_nearest_C_Å": [1.629, 1.64, 1.652, 1.664, 1.676]}, "charge_0": {"change_in_formation_energy_meV": [-322, -150, 0, 130, 243], "mean_distance_from_V_to_its_4_nearest_C_Å": [1.95, 1.962, 1.975, 1.987, 2.0], "mean_distance_from_C_to_its_4_nearest_C_Å": [1.629, 1.639, 1.649, 1.66, 1.67]}, "charge_-1": {"change_in_formation_energy_meV": [-258, -115, 0, 30, 10], "mean_distance_from_V_to_its_4_nearest_C_Å": [2.007, 2.021, 2.035, 2.05, 2.065], "mean_distance_from_C_to_its_4_nearest_C_Å": [1.631, 1.641, 1.651, 1.661, 1.671]}, "(+1/0)_between_different_centres_above_the_valence_band_eV": [1.016, 0.962, 0.907, 0.794, 0.653], "(0/-1)_above_the_valence_band_eV": [2.115, 2.086, 2.051, 1.951, 1.818]}, "uniaxial_stress_along_[1 0 0]_unless_another_is_named": {"strain_%": [-1.0, 0.0, 1.0], "stress_GPa": [-5.12, 0.0, 4.87], "volume_change_per_unit_strain": 0.71, "band_gap_eV": [3.04, 3.146, 3.068], "rise_of_the_valence_top_beyond_its_mean_slope_meV": [55, 0, 50], "charge_+1": {"direction": ["[1 0 0]", null, "[0 1 0]"], "change_in_formation_energy_meV": [-29, 0, 121], "the_same_at_the_conduction_band_meV": [-135, 0, 43], "mean_distance_from_V_to_its_4_nearest_C_Å": [1.915, 1.919, 1.923], "mean_distance_from_C_to_its_4_nearest_C_Å": [1.648, 1.652, 1.657]}, "charge_0": {"direction": ["[1 1 0]", null, "[1 0 0]"], "change_in_formation_energy_meV": [-79, 0, 20], "mean_distance_from_V_to_its_4_nearest_C_Å": [1.971, 1.975, 1.981], "mean_distance_from_C_to_its_4_nearest_C_Å": [1.645, 1.649, 1.653]}, "charge_-1": {"direction": ["[1 1 0]", null, "[1 0 0]"], "change_in_formation_energy_meV": [-117, 0, -40], "mean_distance_from_V_to_its_4_nearest_C_Å": [2.031, 2.035, 2.042], "mean_distance_from_C_to_its_4_nearest_C_Å": [1.646, 1.651, 1.653]}, "(+1/0)_between_different_centres_above_the_valence_band_eV": [0.857, 0.907, 0.806], "(0/-1)_above_the_valence_band_eV": [2.013, 2.051, 1.992]}}, "run_times": ["HSE06 relaxation and search for lower states of the perfect supercell, in the DFT code (400 atoms): 36 s on one H200.", "HSE06 relaxation and search for lower states, in the DFT code, 3 runs (400 atoms): 41 to 54 s each on one H100.", "HSE06 relaxations and searches for lower states under strain of the perfect supercell, in the DFT code, 4 runs (400 atoms): 63 to 113 s each on one H200.", "HSE06 relaxations and searches for lower states under strain, in the DFT code, 3 runs (400 atoms): 237 to 389 s each on one H100.", "HSE06 relaxations and searches for lower states under strain of the perfect supercell, in the DFT code (400 atoms): 61 s on one H100.", "DD-r²SCAN relaxation and search for lower states of the perfect supercell, in the DFT code (400 atoms): 45 s on one H100.", "DD-r²SCAN relaxation and search for lower states, in the DFT code, 3 runs (400 atoms): 53 to 62 s each on one H100.", "r²SCAN relaxation and search for lower states of the perfect supercell, in the DFT code (400 atoms): 122 s on 16 vCPUs (AMD EPYC).", "r²SCAN relaxation and search for lower states, in the DFT code, 3 runs (400 atoms): 298 to 389 s each on 16 vCPUs (AMD EPYC 9755, Intel Xeon 6975P-C)."]}